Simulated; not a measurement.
{"formula": "Fr3InP2", "space_group": "Ibam", "property": "orbital make-up of the electronic states", "method": {"name": "r²SCAN+rVV10, with Löwdin's projections of the states", "program": "our DFT code", "known_error": "In our tests on 61 crystals, our DFT code and VASP agreed within 0.05 eV on a centre and 1 point on a share nine times in ten, but another choice of orbitals often changes a share by 10 to 60% of itself, and typically moves a centre by 0.1 eV, or by 0.3 for an early metal's d and 0.7 for a metal's p."}, "notes": ["Our DFT code projects the states on free atoms' orbitals, made orthogonal by Löwdin's method, and our own script averages over energy, so counts and shares are approximate.", "A shell's centre is the mean energy of the middle 80% of its filled states, over all its element's atoms, and its marks are the means around their 10% and 90% points. Its count includes its share of the bonds, so a formally empty shell has one too.", "Energies are from the valence-band top, and states are counted down to −17 eV. A shell may have gaps between its marks, so its centre is a mean and needn't be a level. Weight in a distant band can pull a mark far out, and the centre too.", "The shares of the highest filled and the lowest empty state are means over any states that are degenerate with them. Those within 0.3 eV can differ, since a flatter band nearby can outweigh that state.", "These states are calculated without spin–orbit coupling, which would split In 5p.", "The remaining notes are on the crystal's structure and ground state.", "Nearly all the compounds of Fr from which the hull is built are copies of like elements' compounds, so a missing competing phase is likelier than usual."], "caution": "Some of these results are doubtful; see the notes after them.", "values": {"filled_shells": {"In 5s": {"electrons_per_atom": 1.1, "centre_eV": -5.33, "lower_mark_eV": -10.3, "upper_mark_eV": -3.7}, "In 5p": {"electrons_per_atom": 1.8, "centre_eV": null, "lower_mark_eV": null, "upper_mark_eV": -1.0}, "P 3p": {"electrons_per_atom": 4.3, "centre_eV": -1.12, "lower_mark_eV": -3.8, "upper_mark_eV": -0.2}}, "shares_within_0.3_eV_of_the_valence_band_top_percent": {"P 3p": 88, "the rest": 11}, "shares_within_0.3_eV_of_the_conduction_band_bottom_percent": {"P 3p": 12, "the rest": 87}, "shares_of_the_highest_filled_state_percent": {"P 3p": 90, "the rest": 10}, "shares_of_the_lowest_empty_state_percent": {"P 3p": 2, "the rest": 98}}, "structure": {"cell": {"a": 8.378, "b": 15.723, "c": 7.15}, "sites": [["Fr", "4a", 0, 0, 0.25], ["Fr", "8j", 0.216, 0.3205, 0], ["In", "4b", 0.5, 0, 0.25], ["P", "8j", 0.1681, 0.5876, 0]], "relaxed_in": "r²SCAN+rVV10", "starting_structure": "a guess, made by putting other elements into another crystal's structure, with its cell estimated from like compounds, by learned potentials and a fit to DFT's volumes"}, "ground_state": {"method": "r²SCAN+rVV10", "program": "our DFT code", "energy_above_hull_meV_per_atom": 12, "magnetic_order": "none"}, "notes_on_the_results": {"notes": ["Part of In 5p lies far down, among the s bands, which pull its lower mark down to −9.7 eV, and can pull its centre too, which comes out at −4.17 eV, so neither is given as a value.", "The rest of the states lies in shells that aren't named, such as most elements' outer s, or in no orbital, as between the atoms. At the conduction-band bottom it is so large that the named shells are a poor description. Most metals' empty p shells aren't projected on, so their neighbours' counts and shares take in part of that weight.", "The remaining notes are on the crystal's structure and ground state.", "The crystal lies 12 meV per atom above another structure of this formula, one built by analogy with a form of Cs₃InP₂, in space group P-1.", "At its size, the gap in r²SCAN+rVV10 is typically 20 to 40% too narrow, by our tests, and can be under half the real one."]}, "run_times": {"this_property": ["Our DFT code, r²SCAN+rVV10 single point with density of states (12 atoms, 5×5×5 k-mesh, 9×9×9 k-mesh for the density of states): 88 s on 16 vCPUs (Intel Xeon)."]}}